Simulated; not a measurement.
{"formula": "RaAs", "space_group": "P-62m", "property": "Bader charges", "method": {"name": "r²SCAN+rVV10, with Bader's analysis of the density", "program": "our DFT code", "known_error": "In our tests on over 100 crystals, our DFT code's and VASP's mean charges of an element differed by 0.01 e in the median, and by about 0.3 e at most, in perchlorates, where our DFT code's match a calculation with all the electrons."}, "notes": ["A Bader charge is not an oxidation state: in a salt it's usually smaller, and in an alloy it also counts how the atoms share the space.", "Our own script averages the atoms' charges, and gives any maximum of the density on a bond between two like atoms of a non-metal or metalloid to those atoms.", "The values leave out spin–orbit coupling.", "The remaining notes are on the crystal's structure and ground state.", "Nearly all the compounds of Ra from which the hull is built are copies of like elements' compounds, so a missing competing phase is likelier than usual."], "caution": "The crystal's structure or ground state is in some doubt; see the notes after the results.", "structure": {"cell": {"a": 8.938, "c": 6.73}, "sites": [["Ra", "3f", 0.3035, 0, 0], ["Ra", "3g", 0.6397, 0, 0.5], ["As", "2e", 0, 0, 0.3155], ["As", "4h", "1/3", "2/3", 0.1909]], "relaxed_in": "r²SCAN+rVV10", "starting_structure": "a guess, made by putting other elements into another crystal's structure, with its cell estimated from like compounds, by learned potentials and a fit to DFT's volumes"}, "values": {"mean_charges_e": {"Ra": 1.33, "As": -1.33}, "mean_basin_volumes_Å3": {"Ra": 35.9, "As": 41.7}}, "ground_state": {"method": "r²SCAN+rVV10", "program": "our DFT code", "energy_above_hull_meV_per_atom": 14, "magnetic_order": "none"}, "notes_on_the_results": {"notes": ["The remaining notes are on the crystal's structure and ground state.", "An estimate puts this formula's other structure higher. It rests on a stored DFT result in our DFT code's r²SCAN, shifted by a fit to the scale of our DFT code's r²SCAN+rVV10. Only the shift depends on a structure that a learned potential relaxed.", "In r²SCAN+rVV10, a gap as narrow as this crystal's is often half the real one, or less."]}, "run_times": {"this_property": ["Our DFT code, r²SCAN+rVV10 single point with Bader charges (12 atoms, 150 k-points): 85 s on 4 vCPUs (Intel Xeon)."]}}